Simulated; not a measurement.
{"material": "amorphous Al₄₇Si₃₇Y₁₆ oxynitride with 5% N", "family": "silicate, aluminate and oxynitride glasses", "design": {"Al": 47, "Mg": 0, "Sr": 0, "La": 0, "Y": 16, "Sc": 0, "Ta": 0, "Ti": 0, "nitrogen": 5}, "nominal_atomic_percent": {"Al": 17.78, "Si": 13.99, "Y": 6.05, "O": 59.07, "N": 3.11}, "method": "One small cell of this glass, which a learned potential quenched from the melt. r²SCAN in the DFT code relaxed the atoms without spin, in a cell whose volume the potential had set, and HSE06 was run on the result. A gap lies between a cell's highest filled and lowest empty levels at Γ, so tail and defect states count. The formation energy is from the elements' crystals and O₂ and N₂ molecules, with no correction. The quench is many orders of magnitude faster than any real melt's, and the glass has no hydrogen or pores, so a deposited film may be denser or lighter. This composition may crystallise, unmix or lose nitrogen when it is really melted.", "check_against_measurements": "None of these values has been checked against measurements.", "atoms_in_the_cell": {"Al": 14, "N": 3, "O": 48, "Si": 12, "Y": 5}, "shows_crystalline_order": false, "formation_energy_ev_per_atom": -3.049, "r2scan_gap_ev": 4.236, "hse06_gap_ev": 5.233, "relaxation": {"converged": true, "steps": 9, "energy_change_ev": -0.083, "largest_force_left_ev_per_angstrom": 0.05}, "structure_from_the_learned_potential": {"cubic_cell_side_angstrom": 10.219, "positions_angstrom": {"Al": [[6.18, 1.137, 8.209], [2.736, 7.302, 4.196], [8.861, 7.636, 6.318], [1.078, 9.619, 3.116], [9.887, 2.927, 9.941], [4.512, 3.789, 1.056], [3.22, 1.291, 7.713], [6.226, 8.236, 8.272], [1.704, 2.411, 1.954], [3.389, 6.94, 7.172], [4.165, 9.777, 9.832], [2.511, 4.433, 5.348], [9.923, 3.582, 4.447], [1.369, 0.281, 0.027]], "N": [[5.86, 2.552, 1.262], [10.006, 3.832, 8.308], [5.059, 10.049, 1.181]], "O": [[2.054, 5.684, 4.232], [2.597, 7.925, 5.892], [5.656, 7.198, 1.681], [0.042, 8.756, 6.495], [0.901, 8.833, 9.947], [8.287, 7.494, 4.69], [7.763, 8.483, 7.451], [9.613, 9.73, 3.178], [0.808, 3.291, 3.136], [3.556, 3.244, 4.724], [4.166, 4.485, 9.698], [1.656, 7.941, 2.966], [5.071, 7.029, 7.684], [10.193, 1.2, 9.701], [7.413, 0.47, 4.359], [7.359, 1.247, 9.536], [6.001, 2.593, 5.351], [1.148, 3.417, 0.572], [4.47, 5.011, 2.265], [3.466, 8.232, 10.058], [0.894, 3.741, 5.788], [2.134, 2.745, 7.794], [7.298, 4.912, 8.477], [7.392, 1.107, 6.921], [4.877, 2.273, 8.175], [9.314, 6.032, 9.569], [1.683, 10.008, 4.7], [4.438, 7.065, 4.018], [2.943, 0.766, 9.542], [9.344, 5.158, 4.029], [2.135, 10.058, 7.399], [8.586, 2.705, 5.004], [3.462, 2.401, 1.661], [1.504, 0.615, 1.806], [9.181, 6.027, 6.872], [3.997, 1.036, 6.118], [7.289, 9.03, 2.311], [8.126, 1.23, 1.893], [3.317, 5.188, 6.769], [10.152, 1.469, 6.838], [8.824, 6.554, 2.114], [2.1, 6.889, 8.369], [4.725, 1.149, 3.545], [5.32, 9.795, 8.44], [6.728, 5.694, 3.462], [1.734, 6.308, 0.546], [6.733, 8.158, 10.005], [8.368, 3.407, 0.51]], "Si": [[0.613, 2.852, 7.164], [7.385, 2.095, 0.743], [6.134, 8.719, 1.253], [8.143, 0.012, 2.974], [1.573, 9.292, 6.123], [4.502, 1.979, 4.943], [5.253, 6.222, 2.94], [7.401, 1.723, 5.388], [8.934, 5.206, 8.216], [1.994, 7.632, 9.846], [8.248, 6.294, 3.644], [4.82, 1.359, 1.946]], "Y": [[9.188, 0.033, 8.015], [2.025, 4.724, 9.153], [7.558, 5.937, 0.468], [0.77, 5.798, 2.415], [5.255, 4.406, 7.802]]}}, "structure_relaxed_by_dft": {"cubic_cell_side_angstrom": 10.219, "positions_angstrom": {"Al": [[6.183, 1.161, 8.173], [2.778, 7.296, 4.214], [8.843, 7.634, 6.343], [1.08, 9.611, 3.111], [9.9, 2.918, 9.953], [4.522, 3.77, 1.065], [3.197, 1.294, 7.689], [6.206, 8.248, 8.275], [1.71, 2.418, 1.968], [3.377, 6.957, 7.174], [4.17, 9.81, 9.815], [2.507, 4.431, 5.364], [9.919, 3.597, 4.442], [1.374, 0.289, 0.025]], "N": [[5.879, 2.546, 1.277], [9.99, 3.82, 8.319], [5.056, 10.065, 1.165]], "O": [[2.068, 5.691, 4.244], [2.588, 7.949, 5.89], [5.548, 7.205, 1.675], [0.022, 8.762, 6.506], [0.935, 8.834, 9.978], [8.246, 7.465, 4.725], [7.756, 8.474, 7.484], [9.604, 9.618, 3.122], [0.831, 3.317, 3.145], [3.559, 3.242, 4.748], [4.157, 4.492, 9.716], [1.728, 7.955, 2.973], [5.06, 7.03, 7.686], [10.212, 1.203, 9.67], [7.465, 0.454, 4.328], [7.367, 1.29, 9.494], [5.999, 2.539, 5.286], [1.165, 3.427, 0.573], [4.47, 4.98, 2.287], [3.5, 8.252, 10.012], [0.875, 3.756, 5.799], [2.116, 2.747, 7.782], [7.292, 4.937, 8.538], [7.402, 1.108, 6.886], [4.883, 2.303, 8.129], [9.335, 6.007, 9.613], [1.622, 10.048, 4.703], [4.481, 6.997, 4.085], [2.948, 0.796, 9.535], [9.367, 5.181, 4.02], [2.087, 10.068, 7.418], [8.573, 2.729, 4.994], [3.469, 2.397, 1.663], [1.485, 0.633, 1.807], [9.159, 6.026, 6.914], [3.975, 1.011, 6.106], [7.229, 8.966, 2.347], [8.127, 1.138, 1.839], [3.291, 5.192, 6.808], [10.154, 1.466, 6.798], [8.887, 6.621, 2.131], [2.083, 6.902, 8.373], [4.686, 1.119, 3.539], [5.329, 9.821, 8.434], [6.773, 5.696, 3.333], [1.783, 6.317, 0.545], [6.701, 8.138, 10.026], [8.402, 3.375, 0.553]], "Si": [[0.596, 2.847, 7.16], [7.4, 2.076, 0.737], [6.077, 8.705, 1.269], [8.146, 10.162, 2.943], [1.545, 9.315, 6.123], [4.49, 1.952, 4.937], [5.257, 6.206, 2.938], [7.411, 1.711, 5.346], [8.929, 5.2, 8.253], [2.027, 7.644, 9.848], [8.268, 6.312, 3.635], [4.827, 1.359, 1.95]], "Y": [[9.189, 0.062, 8.008], [2.017, 4.744, 9.131], [7.584, 5.99, 0.509], [0.793, 5.81, 2.416], [5.259, 4.445, 7.837]]}}, "run_times": ["a learned potential's quench at 7 K/ps in LAMMPS, 4 melts to a run, 4 runs (399 to 402 atoms): 3,874 to 4,392 s each on 4 vCPUs (AMD EPYC).", "a learned potential's quench of 6 small cells in LAMMPS (79 atoms): 276 s on 4 vCPUs (AMD EPYC).", "r²SCAN relaxation, 6 runs (79 to 82 atoms): 23 to 48 s each on 16 vCPUs (AMD EPYC).", "r²SCAN single point, 6 runs (79 to 82 atoms): 6 to 8 s each on 16 vCPUs (AMD EPYC, Intel Xeon).", "HSE06 single point, 6 runs (79 to 82 atoms): 12 to 24 s each on 16 vCPUs (AMD EPYC, Intel Xeon)."]}